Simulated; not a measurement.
{"material": "P6₃/mcm Zr₅Si₃(10-10) on Pnma PrScO₃(100)", "family": "metals on semiconductors and insulators", "design": {"substrate": "PrScO3", "film": "Zr5Si3", "fit": 1}, "method": "One abrupt interface between two stoichiometric slabs in vacuum, at 0 K, with the film strained to the substrate. Indices are on the axes of each space group's standard setting. Each crystal was relaxed beforehand in r²SCAN+rVV10 in VASP. The learned potential PET-MAD ranked its faces and endings, and with D3 chose the arrangement, and but for magnetic metals and some other magnets set the film's thinning and inner displacements and each slab's far face, which DFT holds as they are. r²SCAN+rVV10 in our DFT code (PAW, 480 eV, dipole correction) relaxed up to 6 Å on each side of the interface, and the same atoms of each slab alone, for up to three pairs of endings. The values are those of the pair with the highest work of separation less the cost of its two cuts, which is the potential's less what the bare slabs gain in DFT. Band edges are those of the unstrained bulk crystals in HSE06, plus any spin–orbit shift from r²SCAN in VASP, lined up by the atoms' potentials in each slab's middle, and followed to the interface along any field there.", "check_against_measurements": {"summary": "The barriers were compared with published measurements on 249 pairs, whatever face was measured and with a pair's two barriers related by its measured gap, and were 0.45 eV off for electrons and 0.53 for holes (root mean square), with the largest misses on wide gaps. Their differences between two substrates under one metal beat predicting none, though for electrons only narrowly without the gaps of over 5 eV, but those between two metals on one substrate didn't: they were 0.44 eV off against 0.38, though 70% of those measured at 0.2 eV or more had the right sign. The works were compared with those of 62 pairs, mostly from liquid drops on ceramics or glass and then raised by 28% (the median by which the solid metals' calculated surface energies exceed their liquids' measured surface tensions), and were 0.76 J/m² too high on average, most of all on nitrides, SiC and diamond, and their differences were worse than predicting none (1.04 against 0.54 J/m²). The dipole is unchecked. Where two metals' barriers were calculated to differ by 0.65 eV or more, the measured difference was typically a third of that, so a ranking of metals is the calculation's, and may not hold in real contacts. The 25 electron barriers that were calculated at 0.6 eV or less, with 1.5 eV or more for holes, were 0.5 eV too low on average. About a fifth of the library was added after this comparison: most of its magnets, ordered alloys and semimetals, every crystal of over 24 atoms, and those with Pr, Nd or a noble gas. Eleven electron barriers with those metals, seven of them Cr's, were then 0.77 eV off, or 0.43 without Cr on BN, which was 2.2 eV too low. Three more were stopped unfinished.", "properties": {"electron barrier": {"bar": "missed, with an error in a change of substrate of 0.63 eV, against a bar of 0.40 and 1.31 for predicting no change", "least_change_taken_as_resolved": "0.65 eV"}, "hole barrier": {"bar": "missed, with an error in a change of substrate of 0.80 eV, against a bar of 0.40 and 1.71 for predicting no change", "least_change_taken_as_resolved": "0.8 eV"}}, "failed": {"a barrier's change between two metals on one substrate": "an error of 0.44 eV, against a bar of 0.40 and 0.38 for predicting no change", "work of separation": "an error in a change of 1.04 J/m², against a bar of 0.45 and 0.54 for predicting no change"}}, "known_limit": "Against measurements of liquid metals on crystals with a gap, this method's works of separation did worse than predicting no change. They are those of ideal, clean faces, and can be many times the measured ones, above all on diamond, SiC and nitrides.", "warnings": ["The 4f electrons of Pr are held in the core, as for a trivalent atom, by pslibrary's PAW files with an added f projector that was set by agreement with VASP.", "In real PrScO₃, 4f levels can lie inside this gap, which may then be narrower by over 1 eV, with a higher valence edge, and neither code has them.", "Nothing tests how far the two crystals would react in time, or whether this interface could be grown. Other faces, endings or oxygen contents can give very different values."], "substrate": {"formula": "PrScO3", "space_group": "Pnma", "lattice_lengths_A": [5.805, 8.038, 5.608], "face": "(100)", "cells_in_the_ending": 1, "outer_planes_before_relaxing": "O₂, PrO at 0.9 Å, Sc₂O at 1.2 Å, Pr at 1.5 Å", "on_the_relaxed_bare_face": "each element's outermost atom lies at a depth of 0.0 Å for O, 0.7 Å for Pr and 0.9 Å for Sc", "hse06_gap_eV": 6.07, "r2scan_rvv10_gap_without_spin_orbit_coupling_eV": 4.87, "spin_orbit_coupling_included": true, "bare_ionisation_energy_eV": 7.08, "bare_electron_affinity_eV": 1.01}, "film": {"formula": "Zr5Si3", "space_group": "P6_3/mcm", "lattice_lengths_A": [7.985, 7.985, 5.552], "face": "(10-10)", "cells_in_the_ending": 1, "outer_planes_before_relaxing": "Zr₂, Zr₂ at 0.5 Å, Si₂ at 0.9 Å, Si₂ at 2.5 Å", "on_the_relaxed_bare_face": "each element's outermost atom lies at a depth of 0.0 Å for Zr and 0.5 Å for Si", "note": "The lattice lengths are the unstrained crystal's, and the bare levels the strained film's.", "bare_work_function_eV": 3.52}, "fit": "1 cell of Zr₅Si₃(10-10) on 1 of PrScO₃(100), with [0001] along [001], in 45.1 Å² and 102 atoms; the film is strained by +1.0% and +0.7% in the plane and −0.4% along its normal", "values": {"electron_barrier_eV": 1.94, "hole_barrier_eV": 4.12, "work_of_separation_J_per_m2": 2.34, "shortest_distance_across_A": 2.03, "interface_dipole_eV": 0.57}, "standard_errors": {}, "definitions": {"electron_barrier_eV": "The substrate's conduction edge less the Fermi level.", "hole_barrier_eV": "The Fermi level less the substrate's valence edge.", "work_of_separation_J_per_m2": "The energy to part the interface into two relaxed slabs, with the film still strained.", "shortest_distance_across_A": "The shortest distance between an atom of the substrate and one of the film.", "interface_dipole_eV": "How far joining raises the film's levels against the substrate's, from where a common vacuum level puts them."}, "search": ["the learned potential PET-MAD, with D3's dispersion, relaxed 30 placings of 3 pairs of endings, and has a work of separation of 2.35 J/m² for this one", "PrScO₃ ends, before relaxing and in one cell of its face, in O₂, PrO at 0.9 Å, Sc₂O at 1.2 Å, Pr at 1.5 Å", "Zr₅Si₃ ends, before relaxing and in one cell of its face, in Zr₂, Zr₂ at 0.5 Å, Si₂ at 0.9 Å, Si₂ at 2.5 Å", "the potential has no spin, and was given La in place of Pr"], "other_endings": ["in the same DFT with Zr₅Si₃ ending in Zr₂Si₂, Zr₂ at 1.8 Å, Zr₂ at 2.3 Å, Si₂ at 2.7 Å, which ranks 0.33 J/m² behind: electron barrier 2.15 eV, hole barrier 3.92 eV, dipole +0.59 eV and work of separation 2.03 J/m², with a bare work function of 3.74 eV for Zr₅Si₃ and Zr–O nearest across (its joined cell's furthest atom, of O, moved 2.01 Å; less sure, for a rearranged joined cell)", "in the same DFT with Zr₅Si₃ ending in Si₂, Zr₂ at 0.4 Å, Zr₂ at 0.9 Å, Zr₂Si₂ at 2.7 Å, which ranks 0.60 J/m² behind: electron barrier 1.37 eV, hole barrier 4.69 eV, dipole +2.05 eV and work of separation 1.72 J/m², with a bare work function of 4.43 eV for Zr₅Si₃ and Si–O nearest across (its joined cell's furthest atom, of O, moved 0.33 Å)"], "bonding": "shortest distance across 2.03 Å (Zr–O, the film's atom first); contacts within 1.17 times their covalent radii and 0.7 Å of both atoms' shortest: Zr–O 6.7 per nm² at 2.03–2.29 Å, Si–Pr 2.2 per nm² at 3.21 Å, Zr–Sc 2.2 per nm² at 3.61 Å", "structure": {"cell_A": [[5.608, 0.0, 0.0], [0.0, 8.038, 0.0], [0.0, 0.0, 46.08]], "symbols": "O O Pr O Sc Sc O Pr O O O O Pr O Sc Sc O Pr O O O O Pr O Sc Sc O Pr O O O O Pr O Sc Sc O Pr O O O O Pr O Sc Sc O Pr O O O O Pr O Sc Sc O Pr O O O O Pr O Sc Sc O Pr O O Zr Zr Si Si Zr Zr Zr Zr Si Si Si Si Zr Zr Zr Zr Zr Zr Si Si Zr Zr Zr Zr Si Si Si Si Zr Zr Zr Zr", "substrate_atoms": 70, "positions_from_the_learned_potential_A": [[3.66, 3.91, 6.62], [3.66, 0.11, 6.63], [2.9, 6.03, 7.32], [0.49, 2.01, 7.24], [5.44, 0.1, 7.57], [5.44, 3.92, 7.57], [5.23, 6.03, 7.61], [2.77, 2.01, 7.68], [1.62, 4.41, 8.68], [1.62, 7.64, 8.68], [4.5, 3.62, 9.29], [4.5, 0.39, 9.29], [0.1, 6.03, 10.1], [2.24, 2.01, 10.19], [2.77, 0.02, 10.4], [2.77, 4.01, 10.4], [3.34, 6.03, 10.53], [5.54, 2.01, 10.73], [1.12, 4.46, 11.59], [1.12, 7.6, 11.59], [3.93, 3.58, 12.16], [3.93, 0.44, 12.16], [2.73, 6.03, 13.01], [0.58, 2.01, 13.11], [0.0, 0.0, 13.33], [0.0, 4.02, 13.33], [5.02, 6.03, 13.54], [2.88, 2.01, 13.64], [1.68, 4.46, 14.49], [1.68, 7.6, 14.49], [4.49, 3.58, 15.06], [4.49, 0.44, 15.06], [0.08, 6.03, 15.92], [2.22, 2.01, 16.02], [2.8, 0.0, 16.23], [2.8, 4.02, 16.23], [3.39, 6.03, 16.44], [5.53, 2.01, 16.54], [1.12, 4.46, 17.4], [1.12, 7.6, 17.4], [3.93, 3.58, 17.96], [3.93, 0.44, 17.96], [2.73, 6.03, 18.82], [0.58, 2.01, 18.92], [0.0, 0.0, 19.13], [0.0, 4.02, 19.13], [5.02, 6.03, 19.34], [2.88, 2.01, 19.44], [1.68, 4.46, 20.3], [1.68, 7.6, 20.3], [4.49, 3.58, 20.87], [4.5, 0.43, 20.88], [0.05, 6.03, 21.78], [2.27, 2.01, 21.86], [2.8, 0.01, 21.99], [2.8, 4.0, 22.01], [3.31, 6.02, 22.2], [5.51, 2.02, 22.32], [1.09, 4.29, 23.16], [1.17, 7.78, 23.25], [3.99, 3.53, 23.76], [3.98, 0.42, 23.77], [2.78, 6.06, 24.55], [0.21, 2.03, 25.41], [5.6, 7.95, 24.98], [0.01, 4.13, 24.94], [5.12, 6.03, 24.7], [2.75, 1.89, 25.18], [1.96, 4.19, 25.74], [1.82, 7.63, 26.01], [2.52, 1.07, 39.46], [5.33, 5.49, 39.46], [2.52, 6.38, 39.45], [5.33, 0.18, 39.45], [2.53, 4.29, 37.81], [5.33, 2.26, 37.8], [3.93, 7.3, 37.19], [1.12, 7.3, 37.19], [5.33, 4.84, 36.87], [2.53, 1.71, 36.87], [2.53, 5.72, 35.32], [5.33, 0.84, 35.32], [3.93, 3.28, 34.95], [1.12, 3.28, 34.95], [5.33, 6.28, 34.4], [2.52, 0.28, 34.4], [2.53, 5.25, 32.65], [5.33, 1.31, 32.65], [2.53, 2.39, 32.65], [5.33, 4.17, 32.65], [2.53, 0.29, 30.9], [5.32, 6.25, 30.88], [3.94, 3.27, 30.38], [1.12, 3.28, 30.36], [5.33, 0.79, 29.98], [2.52, 5.76, 30.01], [2.57, 1.74, 28.44], [5.31, 4.82, 28.34], [3.92, 7.35, 28.06], [1.15, 7.3, 27.98], [5.33, 2.14, 27.55], [2.56, 4.3, 27.66]], "relaxed_positions_A": [[3.66, 3.91, 6.62], [3.66, 0.11, 6.63], [2.9, 6.03, 7.32], [0.49, 2.01, 7.24], [5.44, 0.1, 7.57], [5.44, 3.92, 7.57], [5.23, 6.03, 7.61], [2.77, 2.01, 7.68], [1.62, 4.41, 8.68], [1.62, 7.64, 8.68], [4.5, 3.62, 9.29], [4.5, 0.39, 9.29], [0.1, 6.03, 10.1], [2.24, 2.01, 10.19], [2.77, 0.02, 10.4], [2.77, 4.01, 10.4], [3.34, 6.03, 10.53], [5.54, 2.01, 10.73], [1.12, 4.46, 11.59], [1.12, 7.6, 11.59], [3.93, 3.58, 12.16], [3.93, 0.44, 12.16], [2.73, 6.03, 13.01], [0.58, 2.01, 13.11], [0.0, 0.0, 13.33], [0.0, 4.02, 13.33], [5.02, 6.03, 13.54], [2.88, 2.01, 13.64], [1.68, 4.46, 14.49], [1.68, 7.6, 14.49], [4.49, 3.58, 15.06], [4.49, 0.44, 15.06], [0.08, 6.03, 15.92], [2.22, 2.01, 16.02], [2.8, 0.0, 16.23], [2.8, 4.02, 16.23], [3.39, 6.03, 16.44], [5.53, 2.01, 16.54], [1.12, 4.46, 17.4], [1.12, 7.6, 17.4], [3.93, 3.58, 17.96], [3.93, 0.44, 17.96], [2.73, 6.03, 18.82], [0.58, 2.01, 18.92], [0.0, 0.0, 19.13], [0.0, 4.02, 19.13], [5.02, 6.03, 19.34], [2.88, 2.01, 19.44], [1.68, 4.46, 20.3], [1.68, 7.6, 20.3], [4.48, 3.55, 20.85], [4.49, 0.47, 20.86], [0.07, 6.03, 21.76], [2.21, 2.0, 21.82], [2.81, 0.03, 21.99], [2.8, 3.98, 22.02], [3.33, 6.02, 22.15], [5.5, 2.03, 22.39], [1.09, 4.33, 23.15], [1.14, 7.71, 23.19], [3.99, 3.53, 23.73], [3.98, 0.43, 23.74], [2.76, 6.04, 24.48], [0.3, 2.02, 25.29], [5.61, 7.95, 24.92], [0.0, 4.13, 24.95], [5.06, 6.03, 24.76], [2.78, 1.92, 25.24], [1.94, 4.25, 25.77], [1.82, 7.62, 25.96], [2.61, 1.1, 39.47], [5.41, 5.52, 39.48], [2.61, 6.41, 39.47], [5.42, 0.22, 39.47], [2.61, 4.33, 37.82], [5.41, 2.3, 37.82], [4.01, 7.33, 37.21], [1.21, 7.33, 37.2], [5.42, 4.88, 36.89], [2.61, 1.75, 36.89], [2.61, 5.75, 35.34], [5.42, 0.87, 35.34], [4.01, 3.31, 34.97], [1.21, 3.31, 34.97], [5.42, 6.31, 34.41], [2.61, 0.31, 34.41], [2.61, 5.28, 32.67], [5.41, 1.34, 32.67], [2.61, 2.42, 32.67], [5.42, 4.2, 32.67], [2.62, 0.31, 30.93], [5.41, 6.3, 30.91], [4.02, 3.31, 30.36], [1.21, 3.3, 30.37], [5.45, 0.84, 29.99], [2.58, 5.78, 30.02], [2.63, 1.74, 28.45], [5.43, 4.85, 28.39], [4.03, 7.35, 28.11], [1.24, 7.35, 27.93], [5.35, 2.17, 27.51], [2.72, 4.3, 27.64]], "largest_force_eV_per_A": 0.062}, "run_times": ["structure search with the learned potential PET-MAD and D3 (102 atoms): 288 s on 16 vCPUs (AMD EPYC).", "r²SCAN+rVV10 potentials and edges of a bulk crystal in our DFT code (20 atoms): 6 s on 16 vCPUs (AMD EPYC).", "HSE06 band edges of a bulk crystal in our DFT code (20 atoms): 122 s on 60 vCPUs (AMD EPYC).", "r²SCAN+rVV10 relaxation of a slab in our DFT code, 7 runs (32 to 102 atoms): 42 to 448 s each on 16 vCPUs (AMD EPYC).", "r²SCAN+rVV10 single point of a slab in our DFT code, 7 runs (32 to 102 atoms): 22 to 225 s each on 16 vCPUs (AMD EPYC, Intel Xeon)."]}